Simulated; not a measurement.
{"series": "Diffusion of Ag in place of Si, with one Si vacancy, along grain boundaries of WSi2 (C11b)", "what_changes": "the boundary", "about": "These values are gathered from the members' own records, and the series may have further members that aren't given here. A pair of members is compared in the methods that have both. The methods disagree on it if two put it in opposite orders, each by more than any stated margin, and it's otherwise too close to tell if one is within that margin. Signs are counted likewise. A percentage is null where the mean size is within the margin. Agreement between methods doesn't show that they're right.", "quantities": [{"quantity": "migration barrier in the easiest direction, in eV", "methods_and_checks": ["r²SCAN forms and saddles in the DFT code, from a learned potential's search, with the other methods as single points on those structures, scaled to their own lattices. They're at 0 K, with one defect in a small periodic cell. Each migration barrier counts from the lowest state in its own cell, so a boundary that binds the mover can have a higher one than the crystal and still carry more. A migration barrier leaves out the cost of forming the defect. Antisites weren't sought beside a guest, while one of the host's own defects stands for any small group that was found with that atom less or more. Too few measurements could be compared to pass or fail our migration barriers in conducting compounds. The mean error of r²SCAN was 1.56 eV for 3 loosely measured activation energies of guests in films of TiN (205% of their size, with all of ours too high). Such measurements disagree widely, and a film may have open gaps between its grains."], "members": [{"member": "(211) twin boundary", "r²SCAN": 2.12, "PBEsol": 2.08, "RPBE": 1.92}, {"member": "(112)[1-10] symmetric tilt boundary", "note": "For Ag in place of Si, with one Si vacancy, at the boundary: its highest hop along [1-10] moves 4 atoms at once, by 7.0 Å in all, in a cell only 9.1 Å wide, so its barrier may depend on that width.", "r²SCAN": 2.24, "PBEsol": 2.18, "RPBE": 2.1}, {"member": "(114)[1-10] symmetric tilt boundary", "r²SCAN": 1.9, "PBEsol": 1.68, "RPBE": 1.73}], "agreement": {"margin": 0.05, "all methods": {"on_each_member's_sign": {"agree": 3, "disagree": 0}, "on_each_pair's_order": {"agree": 3, "disagree": 0}}, "PBEsol against r²SCAN": {"on_each_member's_sign": {"agree": 3, "disagree": 0}, "on_each_pair's_order": {"agree": 3, "disagree": 0}, "mean_difference": -0.107, "mean_absolute_difference_as_percent_of_the_mean_size": 5.1, "mean_absolute_difference_in_changes_between_members_as_percent_of_their_mean_size": 52.9}, "RPBE against r²SCAN": {"on_each_member's_sign": {"agree": 3, "disagree": 0}, "on_each_pair's_order": {"agree": 3, "disagree": 0}, "mean_difference": -0.17, "mean_absolute_difference_as_percent_of_the_mean_size": 8.1, "mean_absolute_difference_in_changes_between_members_as_percent_of_their_mean_size": 17.6}}}, {"quantity": "segregation energy of the lowest state, in eV (negative where it's bound)", "methods_and_checks": [{"for": ["(211) twin boundary", "(114)[1-10] symmetric tilt boundary"], "about": "r²SCAN forms and saddles in the DFT code, from a learned potential's search, with the other methods as single points on those structures, scaled to their own lattices. They're at 0 K, with one defect in a small periodic cell. Each migration barrier counts from the lowest state in its own cell, so a boundary that binds the mover can have a higher one than the crystal and still carry more. A migration barrier leaves out the cost of forming the defect. Antisites weren't sought beside a guest, while one of the host's own defects stands for any small group that was found with that atom less or more. Too few measurements could be compared to pass or fail our migration barriers in conducting compounds. The mean error of r²SCAN was 1.56 eV for 3 loosely measured activation energies of guests in films of TiN (205% of their size, with all of ours too high). Such measurements disagree widely, and a film may have open gaps between its grains. The perfect crystal's energy, from which a segregation energy counts, is corrected to a cell of 432 sites, by a method's own change there, or else by that of r²SCAN (or RPBE, for RPBE+D4). In MoSi2 and WSi2 a defect's energy can converge slowly with the cell's size. So a weak binding's sign may differ at a lower coverage. "}, {"for": ["(112)[1-10] symmetric tilt boundary"], "about": "r²SCAN forms and saddles in the DFT code, from a learned potential's search, with the other methods as single points on those structures, scaled to their own lattices. They're at 0 K, with one defect in a small periodic cell. Each migration barrier counts from the lowest state in its own cell, so a boundary that binds the mover can have a higher one than the crystal and still carry more. A migration barrier leaves out the cost of forming the defect. Antisites weren't sought beside a guest, while one of the host's own defects stands for any small group that was found with that atom less or more. Too few measurements could be compared to pass or fail our migration barriers in conducting compounds. The mean error of r²SCAN was 1.56 eV for 3 loosely measured activation energies of guests in films of TiN (205% of their size, with all of ours too high). Such measurements disagree widely, and a film may have open gaps between its grains. In MoSi2 and WSi2 a defect's energy can converge slowly with the cell's size. So a weak binding's sign may differ at a lower coverage. For Si sites at this twin the two cells' errors mostly cancel, so the perfect crystal's usual cell is kept. "}], "members": [{"member": "(211) twin boundary", "r²SCAN": -2.24, "PBEsol": -2.06, "RPBE": -1.85}, {"member": "(112)[1-10] symmetric tilt boundary", "note": "For Ag in place of Si, with one Si vacancy, at the boundary: its highest hop along [1-10] moves 4 atoms at once, by 7.0 Å in all, in a cell only 9.1 Å wide, so its barrier may depend on that width.", "r²SCAN": -2.46, "PBEsol": -2.56, "RPBE": -2.32}, {"member": "(114)[1-10] symmetric tilt boundary", "r²SCAN": -3.38, "PBEsol": -3.21, "RPBE": -2.97}], "agreement": {"margin": 0.05, "all methods": {"on_each_member's_sign": {"agree": 3, "disagree": 0}, "on_each_pair's_order": {"agree": 3, "disagree": 0}}, "PBEsol against r²SCAN": {"on_each_member's_sign": {"agree": 3, "disagree": 0}, "on_each_pair's_order": {"agree": 3, "disagree": 0}, "mean_difference": 0.0833, "mean_absolute_difference_as_percent_of_the_mean_size": 5.6, "mean_absolute_difference_in_changes_between_members_as_percent_of_their_mean_size": 24.6}, "RPBE against r²SCAN": {"on_each_member's_sign": {"agree": 3, "disagree": 0}, "on_each_pair's_order": {"agree": 3, "disagree": 0}, "mean_difference": 0.313, "mean_absolute_difference_as_percent_of_the_mean_size": 11.6, "mean_absolute_difference_in_changes_between_members_as_percent_of_their_mean_size": 23.7}}}, {"quantity": "migration barrier in the easiest direction less the perfect crystal's, in eV"}, {"quantity": "activation energy of that mover's dilute flux in the easiest direction less the perfect crystal's, in eV (with the segregation energy counted)"}]}